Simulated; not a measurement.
{"formula": "Zr(SeO3)2", "space_group": "P2_1/c", "property": "lattice thermal conductivity", "of": {"temperature_K": 300}, "method": {"name": "the phonons' Boltzmann equation with three-phonon, four-phonon and isotope scattering, and wave-like tunnelling between branches, on forces from r²SCAN", "program": "The DFT code, and phono3py 4.13, with our own scripts for the force constants, the four-phonon rates and the isotopes' scattering", "known_error": "In our test of r²SCAN near 300 K on 44 crystals that are bonded in three dimensions, it lay typically 13% above single crystals' measured values and 50% above polycrystals', and one in ten was off by a factor of 2. Our first tests had four-phonon rates from the quartic constants alone. With this record's method, on r²SCAN's or r²SCAN+rVV10's forces from the DFT code, 68 crystals' conductivities near 300 K lay a median of 12% above their measured values, and missed them by a factor of 1.3 on average. Most of those have no molecular ion."}, "notes": ["The crystal is taken as perfectly ordered, and any mixing of its elements on one kind of site, as in a solid solution, would usually lower the conductivity, and greatly if their masses differ widely.", "The conductivity is a mean over directions, for the perfect lattice as it is at 0 K, whether or not that survives to this temperature.", "The force constants were fitted to the forces in 78 randomly displaced supercells, with Born charges found by perturbation theory with r²SCAN.", "The strongest bonds set the cubic forces' share, which says little of a loosely held atom.", "The carriers' medians are weighted by the heat that each mode carries, and that of the free path needn't be the product of the other two. These medians follow whichever modes still carry the heat, so more scattering can raise them.", "Branches are counted from the lowest at each wavevector.", "The phonons' mesh has 385 wavevectors, and a listed mode's share of the heat is that of all its equivalent wavevectors together. The modes nearest Γ also stand for the longer waves that the mesh misses, so their shares, and those of the lowest frequencies, depend on the mesh.", "Tunnelling between branches is in the conductivity, and is left out of the shares of the heat and of the medians.", "An element's sites are numbered in the order in which the structure lists them.", "Wavevectors q are in the reciprocal axes of the conventional cell.", "The remaining notes are on the crystal's structure and ground state.", "The gap in r²SCAN is typically 20 to 30% too narrow, by our tests."], "structure": {"cell": {"a": 5.002, "b": 8.705, "c": 7.029, "beta": 110.5}, "sites": [["Zr", "2a", 0, 0, 0], ["Se", "4e", 0.349, 0.1318, 0.662], ["O", "4e", 0.108, 0.0411, 0.7421], ["O", "4e", 0.2375, 0.1832, 0.156], ["O", "4e", 0.3604, 0.641, 0.6215]], "relaxed_in": "r²SCAN", "starting_structure": "a guess, made by putting other elements into another crystal's structure, and relaxing or resizing it with learned potentials"}, "values": {"conductivity_W_per_m_K": 1.4, "conductivity_by_axis_W_per_m_K": {"a": 1.8, "b": 1.4, "c": 1.1}, "principal_conductivities_W_per_m_K": [1.1, 1.4, 1.9], "isotopically_pure_conductivity_W_per_m_K": 1.4, "conductivity_in_100_nm_grains_W_per_m_K": 1.3, "conductivity_by_axis_within_one_100_nm_grain_W_per_m_K": {"a": 1.6, "b": 1.3, "c": 0.98}, "frequency_below_which_heat_is_carried_in_100_nm_grains_cm-1": {"50%": 58, "90%": 291}, "percent_of_heat_by_the_lowest_three_branches_in_100_nm_grains": 45, "lattice_thermal_diffusivity_mm2_per_s": 0.73, "isochoric_heat_capacity_MJ_per_m3_K": 1.97, "heat_carriers": {"median_free_path_nm": 3.8, "median_speed_km_per_s": 1.8, "median_lifetime_ps": 2.7, "percent_of_heat_capacity_that_carries_half_the_heat": 3.7}, "frequency_below_which_heat_is_carried_cm-1": {"50%": 51, "90%": 277}, "percent_of_heat_by_frequency_cm-1": {"0 to 50": 49, "50 to 100": 23, "100 to 150": 9, "150 to 200": 6, "200 to 250": 3, "250 to 300": 2, "300 to 350": 2, "350 to 400": 3, "over 400": 4}, "percent_of_heat_by_branch": {"1": 16, "2": 16, "3": 17, "4": 6, "5": 5, "6": 4, "7 to 54": 37}, "modes_that_carry_the_most_heat": [{"branch": 3, "at": "q = (1/11, 0, −1/7)", "equivalent_wavevectors": 2, "frequency_cm-1": 24, "speed_km_per_s": 3.6, "lifetime_ps": 18, "percent_of_heat": 3.0}, {"branch": 2, "at": "q = (0, 1/5, 1/7)", "equivalent_wavevectors": 4, "frequency_cm-1": 20, "speed_km_per_s": 3.0, "lifetime_ps": 13, "percent_of_heat": 2.5}, {"branch": 3, "at": "q = (0, 1/5, 0)", "equivalent_wavevectors": 2, "frequency_cm-1": 31, "speed_km_per_s": 3.6, "lifetime_ps": 13, "percent_of_heat": 2.5}, {"branch": 3, "at": "q = (1/11, 1/5, −1/7)", "equivalent_wavevectors": 4, "frequency_cm-1": 35, "speed_km_per_s": 2.9, "lifetime_ps": 10, "percent_of_heat": 1.9}, {"branch": 3, "at": "q = (1/11, 0, 0)", "equivalent_wavevectors": 2, "frequency_cm-1": 34, "speed_km_per_s": 4.9, "lifetime_ps": 6.2, "percent_of_heat": 1.6}, {"branch": 2, "at": "q = (1/11, 1/5, 0)", "equivalent_wavevectors": 4, "frequency_cm-1": 24, "speed_km_per_s": 2.2, "lifetime_ps": 14, "percent_of_heat": 1.5}, {"branch": 3, "at": "q = (0, 0, 1/7)", "equivalent_wavevectors": 2, "frequency_cm-1": 25, "speed_km_per_s": 3.9, "lifetime_ps": 7.6, "percent_of_heat": 1.5}, {"branch": 1, "at": "q = (1/11, 0, 0)", "equivalent_wavevectors": 2, "frequency_cm-1": 13, "speed_km_per_s": 2.1, "lifetime_ps": 30, "percent_of_heat": 1.5}], "heat_capacity_weighted_anharmonic_linewidth_percent_of_frequency": 3.8, "cubic_forces_at_classical_thermal_displacements_percent_of_harmonic": 15, "four_phonon_percent_of_heat_carrying_phonons_scattering": 13, "tunnelling_percent_of_conductivity": 25}, "ground_state": {"method": "r²SCAN", "program": "dft", "energy_above_hull_meV_per_atom": 0, "magnetic_order": "none"}, "notes_on_the_results": {"notes": ["The isotopes' scattering is by Tamura's formula, with each atom's density of modes from our own sum over 18,518 wavevectors, in place of phono3py's widths.", "The four-phonon rates are our own sum of the golden rule. Beside the quartic constants, their amplitude has the cubic ones in second order, which cancel much of the quartic term where stiff bonds swing.", "Resonances, which the three-phonon rates already count, are subtracted from the four-phonon ones, and a rate that then falls below zero is set to zero.", "The direction of the lowest principal value lies along c.", "The conductivity would be 12% higher without four-phonon scattering, and 1% lower in the relaxation-time approximation.", "Our own correction for the longest sound waves, which phono3py's mesh samples poorly, gives 8% of the conductivity.", "The grains' walls are taken to scatter every phonon. The conductivity in grains includes 0.37 W/(m K) of tunnelling, which was calculated again with the walls' scattering added to the modes' widths. The values by axis within one grain include tunnelling.", "Tunnelling isn't calculated again for the mean values without four-phonon scattering and with one isotope of each element, but is held at 0.37 W/(m K).", "By the fitted force constants, the lowest optical mode at Γ is 27 cm⁻¹, with 44% of its kinetic energy on O (22% on O1 and 11% on O3), 32% on Zr and 24% on Se; and the lowest mode of the waves that double the cell, at q = (0, 1/2, 0), is 19 cm⁻¹, with 36% of its kinetic energy on Se, 36% on O (14% on O1 and 11% on O3) and 27% on Zr. Under 40 cm⁻¹ the fit can be off by tens of cm⁻¹, and can hide a weak instability. A mode can be low because its atoms are heavy, so these shares needn't show which atom is held most loosely.", "A separate calculation of its harmonic spectrum, by frozen waves, found no imaginary mode at its own wavevectors."]}, "run_times": {"this_property": ["Drawing of randomly displaced supercells: 2 s on 4 vCPUs (AMD EPYC).", "r²SCAN single point, 76 runs: from 7 s (72 atoms, 4 k-points) to 17 s (90 atoms, 6 k-points) on 16 vCPUs (AMD EPYC), summing to 14 min.", "r²SCAN single point, 6 runs: from 10 s (54 atoms, 4 k-points) to 25 s (72 atoms, 3 k-points) on 4 vCPUs (AMD EPYC), summing to 86 s.", "r²SCAN DFPT permittivity and Born charges with their ground state (18 atoms, 40 k-points, further k-points of its own for the field's response): 14 s on 16 vCPUs (AMD EPYC).", "phono3py and our own script, phonon Boltzmann transport with three-phonon scattering and randomly sampled four-phonon processes, after a fit of force constants to given forces (18 atoms, 385 three-phonon q-points): 10 min on 16 vCPUs (AMD EPYC).", "Together these used 6.8 vCPU-hours."]}}